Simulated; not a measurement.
{"title": "P dissolved in Al₃Sc, between its sites and at its vacancies", "series": ["Light impurities in Al₃Sc, at Al vacancies", "Light impurities in Al₃Sc, at Sc vacancies", "Light impurities in Al₃Sc, between the sites", "P in intermetallic compounds, at vacancies", "P in intermetallic compounds, between the sites"], "method": "Plane-wave PAW DFT in VASP 6.6.1, in a neutral periodic cell of the ideal crystal, of fixed size, with no spin–orbit coupling. The supercells have no spin, though PBEsol tested the guest's main structures for a moment. The learned potentials PET-OMat-S 1.0 and PET-MAD-S 1.6 proposed structures and shaped the optimiser's steps, and give none of the values. r²SCAN relaxed them with quicker settings: a coarse 2×2×2 k-mesh, a smearing of 0.2 eV, a cutoff of 400 eV, and softer PAW datasets, some with fewer semicore shells. Those also gave the guest's force constants, by central differences with the host held still. Its final energies are single points at 500 eV, with the recommended or harder datasets, on a 5×5×5 mesh in the coarse mesh's density (Harris's energy), extrapolated from a smearing of 0.1 eV to none. For those each structure was given any symmetry that it had within 0.1 Å, and stretched to those datasets' lattice, which was relaxed at 800 eV. r²SCAN+rVV10, PBEsol and RPBE gave single points at those structures on the coarse mesh, stretched to each one's own lattice (for r²SCAN+rVV10 only to first order, by the pressure), and take r²SCAN's correction for the mesh and its force constants. Each relaxed its own gases and elements.", "search": "Each potential relaxed the guest from starts all over the crystal and within 2.8 Å of each vacancy, and shook the lowest forms. Forms with a neighbour of another element in the vacancy, and the guest at that neighbour's site, were also sought. r²SCAN screened the unlike low ones by single points, and relaxed the likeliest. A lower form can be missed, and the guest meets no other defect or guest. Twenty random cases were searched again, harder and from another seed but with the same potentials. They gave no lower interstitial, and one trap that was 0.04 eV lower. ", "definitions": "A solution energy is that of putting one guest atom in the crystal, in the lowest form found, and is positive where that costs energy. It's static unless it has the zero-point energies, of the guest and the gas alone. At a vacancy the guest may take the empty site or lie beside it, and the removed atom joins its own pure element (face-centred cubic Al; hexagonal close-packed Sc), so those energies are lower in a crystal that is poor in that element, and the sites are not for one equilibrium. A binding energy is that gained when an interstitial guest meets a vacancy that is already there. A solubility is the guests per host atom in equilibrium with 1 bar of each named gas, for an ideal gas and guests that don't meet. Above about −2 it only says how far the guest's activity must fall for the solution to be dilute, and any compound that the guest forms with the host would cap it. Values at a temperature count the guest's own harmonic vibrations and its equivalent places, but not the host's vibrations, expansion, melting or changes of phase, which can be worth a decade or two. A relaxation volume is the defect's swelling of the crystal at a fixed shape: the rise in the cell's pressure times its volume, over the bulk modulus for an even scaling of the perfect crystal. A free crystal's can differ much where the crystal is anisotropic or its atoms shift under pressure, and a small one even in sign. The strain energy is roughly what the even swelling would release, and hasn't been taken off.", "known_errors": "We found no sound measurement for this sort of guest and host, so these values are unchecked. In tests, a still finer mesh moved solution and binding energies by up to 0.07 eV (6%) in eight cases, harder datasets at 600 eV by up to 0.04 eV (1%) in six, and a self-consistent density moved five solution energies by up to 0.03 eV (1%). Seventeen metals' vacancies were within 3% of a second program's. The fine mesh's own correction can be 0.6 eV (20 to 60%), so the other methods, which borrow it, aren't wholly independent. The cell's size wasn't tested. Relaxation volumes come from the coarse mesh, and were up to 12% off for five interstitials, and probably about 20% for copper's vacancy, though one doubtful test gave 50%.", "host": {"name": "Al₃Sc", "structure": "Cu₃Au type", "space_group": "Pm-3m (221)", "r²SCAN lattice constants, Å": [4.087, 4.087, 4.087], "r²SCAN bulk modulus, under a uniform stretch with no relaxation, GPa": 92, "supercell": "108 sites, about 12 Å or more from their images", "formation energy, eV per atom": {"r²SCAN": -0.49, "r²SCAN+rVV10": -0.49, "PBEsol": -0.47, "RPBE": -0.44}, "r²SCAN mean Bader charges, e": {"Al": -0.42, "Sc": 1.25}}, "forms": {"as an interstitial": {"solution energy, eV": {"from P₂ gas": {"static": {"r²SCAN": 0.92, "r²SCAN+rVV10": 0.76, "PBEsol": 0.78, "RPBE": 1.15}, "with zero-point energies": {"r²SCAN": 0.95, "r²SCAN+rVV10": 0.79, "PBEsol": 0.81, "RPBE": 1.18}}, "from PH₃, leaving H₂": {"static": {"r²SCAN": 1.9, "r²SCAN+rVV10": 1.74, "PBEsol": 1.85, "RPBE": 1.96}, "with zero-point energies": {"r²SCAN": 1.71, "r²SCAN+rVV10": 1.55, "PBEsol": 1.67, "RPBE": 1.78}}}, "agreement": "r²SCAN, r²SCAN+rVV10, PBEsol and RPBE put the static solution energy from P₂ gas from 0.76 to 1.15 eV, a spread of 42% of r²SCAN's value.", "log₁₀ of the solubility in this form": {"under P₂": {"100 °C": {"r²SCAN": -17.2, "r²SCAN+rVV10": -15.1, "PBEsol": -15.3, "RPBE": -20.4}, "400 °C": {"r²SCAN": -11.5, "r²SCAN+rVV10": -10.3, "PBEsol": -10.4, "RPBE": -13.2}, "800 °C": {"r²SCAN": -8.8, "r²SCAN+rVV10": -8.0, "PBEsol": -8.1, "RPBE": -9.9}}, "under PH₃ and H₂": {"100 °C": {"r²SCAN": -23.5, "r²SCAN+rVV10": -21.4, "PBEsol": -23.0, "RPBE": -24.6}, "400 °C": {"r²SCAN": -12.6, "r²SCAN+rVV10": -11.4, "PBEsol": -12.3, "RPBE": -13.1}, "800 °C": {"r²SCAN": -7.3, "r²SCAN+rVV10": -6.6, "PBEsol": -7.1, "RPBE": -7.7}}}, "r²SCAN's lowest form": {"form": "The guest lies 0.93 Å from the nearest site, which is one of Al. Site with no atom of its own within 0.7 Å: Al (0.9 Å from the guest). An atom of Al (2.2 Å from the guest) lies off the sites, or shares one.", "guest's nearest atoms' distances, Å": {"Al": [2.24, 2.47, 2.47, 2.47, 2.47], "Sc": [2.87, 2.87, 2.87, 2.87]}, "guest's Bader charge, e": -2.72, "guest's Bader volume, Å³": 25.5, "quanta of the guest's vibrations, meV": [30, 30, 48], "relaxation volume, Å³": 20.7, "strain energy of the fixed cell, eV": 0.07, "atoms around the guest (x y z from it, Å)": "Al 0.00 0.00 -2.24; Al 0.00 -2.12 1.27; Al -2.12 0.00 1.27; Al 2.12 0.00 1.27; Al 0.00 2.12 1.27; Sc -1.92 -1.92 -0.94; Sc 1.92 -1.92 -0.94; Sc -1.92 1.92 -0.94; Sc 1.92 1.92 -0.94; Al 0.00 0.00 3.19"}}, "at the Al vacancy": {"lone vacancy's formation energy, eV": {"r²SCAN": 1.53, "r²SCAN+rVV10": 1.59, "PBEsol": 1.6, "RPBE": 1.36}, "solution energy, with the making of the vacancy, eV": {"from P₂ gas": {"static": {"r²SCAN": -0.57, "r²SCAN+rVV10": -0.77, "PBEsol": -0.95, "RPBE": -0.3}, "with zero-point energies": {"r²SCAN": -0.57, "r²SCAN+rVV10": -0.77, "PBEsol": -0.94, "RPBE": -0.29}}, "from PH₃, leaving H₂": {"static": {"r²SCAN": 0.4, "r²SCAN+rVV10": 0.21, "PBEsol": 0.12, "RPBE": 0.51}, "with zero-point energies": {"r²SCAN": 0.19, "r²SCAN+rVV10": 0.0, "PBEsol": -0.08, "RPBE": 0.31}}}, "binding energy, eV": {"static": {"r²SCAN": 3.03, "r²SCAN+rVV10": 3.13, "PBEsol": 3.32, "RPBE": 2.81}, "with zero-point energies": {"r²SCAN": 3.05, "r²SCAN+rVV10": 3.15, "PBEsol": 3.35, "RPBE": 2.84}}, "agreement": "r²SCAN, r²SCAN+rVV10, PBEsol and RPBE put the static binding energy from 2.81 to 3.32 eV, a spread of 17% of r²SCAN's value.", "log₁₀ of the vacancies per host atom that would trap half of the guests": {"100 °C": {"r²SCAN": -41.7, "r²SCAN+rVV10": -43.0, "PBEsol": -45.7, "RPBE": -38.8}, "400 °C": {"r²SCAN": -23.4, "r²SCAN+rVV10": -24.2, "PBEsol": -25.6, "RPBE": -21.8}, "800 °C": {"r²SCAN": -15.0, "r²SCAN+rVV10": -15.4, "PBEsol": -16.3, "RPBE": -14.0}}, "in r²SCAN": {"form": "The guest is on a site of Al, 0.0 Å from its centre.", "guest's nearest atoms' distances, Å": {"Sc": [2.77, 2.77, 2.77, 2.77], "Al": [2.94, 2.94, 2.94, 2.94, 2.94, 2.94, 2.94, 2.94]}, "guest's Bader charge, e": -1.66, "guest's Bader volume, Å³": 24.1, "quanta of the guest's vibrations, meV": [9, 24, 24], "relaxation volume, Å³": -3.0, "strain energy of the fixed cell, eV": 0.0, "atoms around the guest (x y z from it, Å)": "Sc -1.96 -1.96 0.00; Sc 1.96 -1.96 0.00; Sc -1.96 1.96 0.00; Sc 1.96 1.96 0.00; Al 0.00 -2.06 2.10; Al -2.06 0.00 2.10; Al 2.06 0.00 2.10; Al 0.00 2.06 2.10; Al 0.00 -2.06 -2.10; Al -2.06 0.00 -2.10; Al 2.06 0.00 -2.10; Al 0.00 2.06 -2.10"}}, "at the Sc vacancy": {"lone vacancy's formation energy, eV": {"r²SCAN": 2.48, "r²SCAN+rVV10": 2.55, "PBEsol": 2.49, "RPBE": 2.18}, "solution energy, with the making of the vacancy, eV": {"from P₂ gas": {"static": {"r²SCAN": 2.07, "r²SCAN+rVV10": 1.93, "PBEsol": 1.64, "RPBE": 1.95}, "with zero-point energies": {"r²SCAN": 2.09, "r²SCAN+rVV10": 1.95, "PBEsol": 1.66, "RPBE": 1.97}}, "from PH₃, leaving H₂": {"static": {"r²SCAN": 3.04, "r²SCAN+rVV10": 2.91, "PBEsol": 2.71, "RPBE": 2.76}, "with zero-point energies": {"r²SCAN": 2.85, "r²SCAN+rVV10": 2.71, "PBEsol": 2.52, "RPBE": 2.58}}}, "binding energy, eV": {"static": {"r²SCAN": 1.34, "r²SCAN+rVV10": 1.39, "PBEsol": 1.63, "RPBE": 1.38}, "with zero-point energies": {"r²SCAN": 1.35, "r²SCAN+rVV10": 1.39, "PBEsol": 1.64, "RPBE": 1.39}}, "agreement": "r²SCAN, r²SCAN+rVV10, PBEsol and RPBE put the static binding energy from 1.34 to 1.63 eV, a spread of 22% of r²SCAN's value.", "log₁₀ of the vacancies per host atom that would trap half of the guests": {"100 °C": {"r²SCAN": -18.9, "r²SCAN+rVV10": -19.5, "PBEsol": -22.8, "RPBE": -19.4}, "400 °C": {"r²SCAN": -10.8, "r²SCAN+rVV10": -11.1, "PBEsol": -13.0, "RPBE": -11.1}, "800 °C": {"r²SCAN": -7.0, "r²SCAN+rVV10": -7.3, "PBEsol": -8.4, "RPBE": -7.2}}, "in r²SCAN": {"form": "The guest lies 1.04 Å from the nearest site, which is one of Sc. Site with no atom of its own within 0.7 Å: Sc (1.0 Å from the guest).", "guest's nearest atoms' distances, Å": {"Al": [2.38, 2.38, 2.38, 2.38, 3.04, 3.04, 3.04, 3.04], "Sc": [3.01]}, "guest's Bader charge, e": -2.48, "guest's Bader volume, Å³": 26.8, "quanta of the guest's vibrations, meV": [27, 34, 34], "relaxation volume, Å³": 4.1, "strain energy of the fixed cell, eV": 0.0, "atoms around the guest (x y z from it, Å)": "Al 2.16 0.00 0.99; Al -2.16 0.00 0.99; Al 0.00 2.16 0.99; Al 0.00 -2.16 0.99; Sc 0.00 0.00 3.01; Al 2.01 2.01 -1.06; Al -2.01 2.01 -1.06; Al 2.01 -2.01 -1.06; Al -2.01 -2.01 -1.06"}}}, "run_times": ["a perfect crystal, relaxed in r²SCAN in VASP, 4 runs (1 to 4 atoms): 45 to 265 s each on 32 vCPUs (AMD EPYC).", "a perfect crystal, relaxed in PBEsol in VASP, 3 runs (1 to 4 atoms): 27 to 106 s each on 32 vCPUs (AMD EPYC).", "a perfect crystal, relaxed in RPBE in VASP, 3 runs (1 to 4 atoms): 27 to 97 s each on 32 vCPUs (AMD EPYC).", "a perfect crystal, relaxed in r²SCAN+rVV10 in VASP, 3 runs (1 to 4 atoms): 52 to 306 s each on 32 vCPUs (AMD EPYC).", "a reference gas, relaxed in r²SCAN in VASP, with its vibrations, 3 runs (2 to 4 atoms): 186 to 377 s each on 16 vCPUs (AMD EPYC).", "a reference gas, relaxed in PBEsol in VASP, with its vibrations, 3 runs (2 to 4 atoms): 65 to 195 s each on 16 vCPUs (AMD EPYC, Intel Xeon).", "a reference gas, relaxed in RPBE in VASP, with its vibrations, 3 runs (2 to 4 atoms): 90 to 153 s each on 16 vCPUs (AMD EPYC).", "a reference gas, relaxed in r²SCAN+rVV10 in VASP, with its vibrations, 3 runs (2 to 4 atoms): 446 to 859 s each on 16 vCPUs (AMD EPYC).", "single points in r²SCAN and r²SCAN+rVV10 in VASP, with Bader charges by critic2, and r²SCAN's levels on the fine mesh, 7 runs (107 to 109 atoms): 1,263 to 3,201 s each on 32 vCPUs (AMD EPYC, Intel Xeon).", "a PBEsol single point in VASP, on the coarse mesh, 7 runs (107 to 109 atoms): 310 to 492 s each on 16 vCPUs (AMD EPYC).", "a RPBE single point in VASP, on the coarse mesh, 7 runs (107 to 109 atoms): 315 to 884 s each on 16 vCPUs (AMD EPYC, Intel Xeon).", "a search for forms and paths with the learned potential PET-OMat-S 1.0, which only proposes structures (109 atoms): 595 s on 8 vCPUs (AMD EPYC).", "a search for forms and paths with the learned potential PET-MAD-S 1.6, which only proposes structures (109 atoms): 866 s on 8 vCPUs (AMD EPYC).", "the choice of the next runs, with any further paths from the learned potential PET-OMat-S 1.0, 5 runs: 1 to 3 s each on 4 vCPUs (AMD EPYC, Intel Xeon).", "a r²SCAN single point in VASP, to screen a proposed structure, 13 runs (107 to 109 atoms): 643 to 1,937 s each on 16 vCPUs (AMD EPYC, Intel Xeon).", "a r²SCAN relaxation in VASP, with the guest's force constants, 3 runs (108 to 109 atoms): 957 to 3,422 s each on 32 vCPUs (AMD EPYC, Intel Xeon).", "a r²SCAN search for a saddle in VASP, with the guest's force constants and a descent to its ends, 2 runs (109 atoms): 696 to 3,229 s each on 32 vCPUs (AMD EPYC).", "PBEsol single points in VASP, with and without spin, 4 runs (108 to 109 atoms): 856 to 1,085 s each on 16 vCPUs (AMD EPYC, Intel Xeon).", "a search for single sites' forms with the learned potential PET-MAD-S 1.6, which only proposes structures, 2 runs (107 atoms): 406 to 412 s each on 4 vCPUs (AMD EPYC).", "a search for single sites' forms with the learned potential PET-OMat-S 1.0, which only proposes structures, 2 runs (107 atoms): 220 to 235 s each on 4 vCPUs (AMD EPYC).", "a r²SCAN relaxation in VASP, 2 runs (107 atoms): 782 to 857 s each on 32 vCPUs (AMD EPYC).", "a search for the guest's forms at a vacancy with the learned potential PET-OMat-S 1.0, which only proposes structures, 4 runs (108 atoms): 101 to 186 s each on 8 vCPUs (AMD EPYC).", "a search for the guest's forms at a vacancy with the learned potential PET-MAD-S 1.6, which only proposes structures, 2 runs (108 atoms): 309 to 351 s each on 8 vCPUs (AMD EPYC)."]}